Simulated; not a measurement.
{"formula": "Y5Cu2Au3Al15", "space_group": "I4mm", "property": "Bader charges", "method": {"name": "r²SCAN, with Bader's analysis of the density", "program": "our DFT code", "known_error": "In our tests on over 100 crystals, our DFT code's and VASP's mean charges of an element differed by 0.01 e in the median, and by about 0.3 e at most, in perchlorates, where our DFT code's match a calculation with all the electrons."}, "notes": ["Sites are numbered by element in the order of the structure's list, and are given only where an element's atoms differ by 0.05 e or more.", "A Bader charge is not an oxidation state: in a salt it's usually smaller, and in an alloy it also counts how the atoms share the space.", "Our own script averages the atoms' charges, and gives any maximum of the density on a bond between two like atoms of a non-metal or metalloid to those atoms.", "Electrons between the atoms, as in an electride, count as an atom's unless the density has a maximum there.", "The values leave out spin–orbit coupling."], "values": {"mean_charges_e": {"Y": 1.65, "Cu": -2.62, "Au": -3.29, "Al": 0.46}, "charges_of_unlike_sites_e": {"Y1": 1.66, "Y2": 1.62, "Y3": 1.67, "Y4": 1.61, "Y5": 1.68, "Al1": -0.4, "Al2": -0.26, "Al3": -0.29, "Al4": -0.35, "Al5": -0.27, "Al6": 0.73, "Al7": 0.68, "Al8": 0.91, "Al9": 0.94, "Al10": 0.96}, "mean_basin_volumes_Å3": {"Y": 16.6, "Cu": 27.1, "Au": 35.8, "Al": 15.2}}, "structure": {"cell": {"a": 4.159, "c": 54.619}, "sites": [["Y", "2a", 0, 0, 0], ["Y", "2a", 0, 0, 0.1931], ["Y", "2a", 0, 0, 0.3971], ["Y", "2a", 0, 0, 0.597], ["Y", "2a", 0, 0, 0.7948], ["Cu", "2a", 0, 0, 0.0717], ["Cu", "2a", 0, 0, 0.6685], ["Au", "2a", 0, 0, 0.269], ["Au", "2a", 0, 0, 0.4733], ["Au", "2a", 0, 0, 0.8712], ["Al", "2a", 0, 0, 0.1144], ["Al", "2a", 0, 0, 0.3139], ["Al", "2a", 0, 0, 0.5181], ["Al", "2a", 0, 0, 0.7113], ["Al", "2a", 0, 0, 0.9161], ["Al", "4b", 0, 0.5, 0.0487], ["Al", "4b", 0, 0.5, 0.1454], ["Al", "4b", 0, 0.5, 0.242], ["Al", "4b", 0, 0.5, 0.3442], ["Al", "4b", 0, 0.5, 0.4465]], "relaxed_in": "r²SCAN", "starting_structure": "a guess, made by putting other elements into another crystal's structure, and relaxing or resizing it with learned potentials"}, "ground_state": {"method": "r²SCAN", "program": "our DFT code", "energy_above_hull_meV_per_atom": 1, "magnetic_order": "none"}, "run_times": {"this_property": ["Our DFT code, r²SCAN single point with Bader charges (25 atoms, 225 k-points): 36 s on 16 vCPUs (AMD EPYC)."]}}